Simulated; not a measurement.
{"formula": "Fr2AuBr", "space_group": "R-3m", "property": "band gap", "method": {"name": "HSE06, without phonons or spin–orbit coupling, but for the values that name the coupling", "program": "dft", "known_error": "In our tests on 150 semiconductors to which it gave 1 to 4 eV, HSE06 missed the measured gap by 0.3 eV on average, and was up to about 1 eV too narrow in ionic ones."}, "notes": ["HSE06's band edges were sought on its k-mesh, at points where the ground state's bands lie at or near their edges, and where its own levels pointed to a narrower gap. So a place that symmetry doesn't fix is usually taken from those bands, and is only rough.", "The change that spin–orbit coupling makes to the gap is from HSE06 made self-consistent with it.", "Coordinates of k are in the reciprocal axes of the conventional cell.", "The remaining notes are on the crystal's structure and ground state.", "Nearly all the compounds of Fr from which the hull is built are copies of like elements' compounds, so a missing competing phase is likelier than usual."], "values": {"band_gap_eV": 3.07, "gap_type": "indirect", "valence_top_at": "near k = (0.27, 0.27, 1.5)", "conduction_bottom_at": "zone-boundary point k = (0, 0, 1.5)", "least_direct_gap_eV": 3.49, "least_direct_gap_at": "zone-boundary point k = (0, 0, 1.5)", "band_gap_with_spin_orbit_eV": 3.02, "least_direct_gap_with_spin_orbit_eV": 3.39}, "structure": {"cell": {"a": 5.142, "c": 25.501}, "sites": [["Fr", "6c", 0, 0, 0.251], ["Au", "3a", 0, 0, 0], ["Br", "3b", 0, 0, 0.5]], "relaxed_in": "r²SCAN+rVV10", "starting_structure": "a guess, made by putting other elements into another crystal's structure, with its cell estimated from like compounds, by learned potentials and a fit to DFT's volumes"}, "ground_state": {"method": "r²SCAN+rVV10", "program": "dft", "energy_above_hull_meV_per_atom": 86, "band_gap_eV": 2.8, "band_gap_with_spin_orbit_eV": 2.72, "magnetic_order": "none"}, "run_times": {"this_property": ["HSE06 single point with band energies, 2 runs (4 atoms): 5 s (25 k-points, bands at 3 k-points) and 36 s (49 k-points, bands at 4 k-points) on 16 vCPUs.", "HSE06+SOC single point with band energies (4 atoms, 25 k-points, bands at 3 k-points): 5.3 min on 32 vCPUs (Intel Xeon).", "Together these used 3.0 vCPU-hours."]}}